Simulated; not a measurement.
{"material": "I-4 Cu₂ZnSnS₄(100) on Pm-3m SrTiO₃(100)", "family": "junctions of semiconductors and insulators", "design": {"substrate": "SrTiO3", "film": "Cu2ZnSnS4", "fit": 1}, "method": "One abrupt interface between two stoichiometric slabs in vacuum, at 0 K, with the film strained to the substrate. Indices are on the axes of each space group's standard setting. Each crystal was relaxed beforehand in r²SCAN+rVV10 in VASP. The learned potential PET-MAD ranked its faces and endings, and with D3 chose the arrangement, and but for magnetic metals and some other magnets set the film's thinning and inner displacements and each slab's far face, which DFT holds as they are. r²SCAN+rVV10 in our DFT code (PAW, 480 eV, dipole correction) relaxed up to 6 Å on each side of the interface, and the same atoms of each slab alone, for up to three pairs of endings. The values are those of the pair with the highest work of separation less the cost of its two cuts, which is the potential's less what the bare slabs gain in DFT. Band edges are those of the unstrained bulk crystals in HSE06, plus any spin–orbit shift from r²SCAN in VASP, lined up by the atoms' potentials in each slab's middle, and followed to the interface along any field there.", "check_against_measurements": {"summary": "The valence offsets were compared with published measurements on 103 pairs, whatever face was measured, and the conduction offsets on 40, many of them derived from measured gaps. They were 0.91 and 0.93 eV off (root mean square). Half of the valence offsets were within 0.38 eV, but 19 missed by over 1 eV, and the worst by 3.9 eV. Sorted afterwards, those with a face that is said to be made neutral by a partly filled plane, or with a warning of a field, did no better than predicting no change, and those with a gap of over 6 eV were about 1.2 eV off. The work and the dipole are unchecked. About a fifth of the library was added after this comparison: most of its magnets, ordered alloys and semimetals, every crystal of over 24 atoms, and those with Pr, Nd or a noble gas.", "properties": {"valence offset": {"bar": "missed, with a mean error in a change of 0.92 eV, against a bar of 0.35 and 1.76 for predicting no change", "least_change_taken_as_resolved": "0.95 eV"}, "conduction offset": {"bar": "missed, with a mean error in a change of 0.70 eV, against a bar of 0.35 and 1.42 for predicting no change", "least_change_taken_as_resolved": "0.95 eV"}}}, "warnings": ["Nothing tests how far the two crystals would react in time, or whether this interface could be grown. Other faces, endings or oxygen contents can give very different values."], "caution": "Some of these results are doubtful; see the notes after them.", "substrate": {"formula": "SrTiO3", "space_group": "Pm-3m", "lattice_lengths_A": [3.902, 3.902, 3.902], "face": "(100)", "cells_in_the_ending": 1, "outer_planes_before_relaxing": "TiO₂, SrO at 2.0 Å", "on_the_relaxed_bare_face": "each element's outermost atom lies at a depth of 0.0 Å for O, 0.1 Å for Ti and 1.8 Å for Sr", "hse06_gap_eV": 3.34, "r2scan_rvv10_gap_without_spin_orbit_coupling_eV": 2.27, "spin_orbit_coupling_included": true, "bare_ionisation_energy_eV": 7.15, "bare_electron_affinity_eV": 3.82}, "film": {"formula": "Cu2ZnSnS4", "space_group": "I-4", "lattice_lengths_A": [5.396, 5.396, 10.769], "face": "(100)", "cells_in_the_ending": 1, "outer_planes_before_relaxing": "S₂, Cu₂ZnSn at 1.4 Å, S₄ at 2.8 Å (the cut goes through a plane of S₄, and leaves it partly filled, with S₂)", "on_the_relaxed_bare_face": "each element's outermost atom lies at a depth of 0.0 Å for S, 1.0 Å for Sn, 1.3 Å for Zn and 1.6 Å for Cu", "note": "The lattice lengths are the unstrained crystal's, and the bare levels the strained film's.", "hse06_gap_eV": 1.33, "r2scan_rvv10_gap_without_spin_orbit_coupling_eV": 0.49, "spin_orbit_coupling_included": true, "bare_ionisation_energy_eV": 5.66, "bare_electron_affinity_eV": 4.33}, "fit": "1 cell of Cu₂ZnSnS₄(100) on 4 of SrTiO₃(100), with [010] along [011], in 60.9 Å² and 172 atoms; the film is strained by +2.5% and +2.3% in the plane and −3.3% along its normal", "values": {"valence_offset_eV": 2.43, "conduction_offset_eV": 0.42, "work_of_separation_J_per_m2": 0.46, "shortest_distance_across_A": 1.67, "interface_dipole_eV": 0.94, "alignment": "staggered (type II), with the lower conduction edge in SrTiO₃ and the higher valence edge in Cu₂ZnSnS₄"}, "standard_errors": {"work_of_separation_J_per_m2": 0.04, "valence_offset_eV": 1.72, "conduction_offset_eV": 1.72, "interface_dipole_eV": 0.2, "shortest_distance_across_A": 0.65}, "definitions": {"valence_offset_eV": "The film's valence edge less the substrate's.", "conduction_offset_eV": "The film's conduction edge less the substrate's.", "work_of_separation_J_per_m2": "The energy to part the interface into two relaxed slabs, with the film still strained.", "shortest_distance_across_A": "The shortest distance between an atom of the substrate and one of the film.", "interface_dipole_eV": "How far joining raises the film's levels against the substrate's, from where a common vacuum level puts them.", "standard_errors": "Rough allowances for tied endings, a field in a slab, charge in r²SCAN's bands or a semimetal's gap on the k-mesh. They aren't statistical, and leave out the method's own error."}, "search": ["the learned potential PET-MAD, with D3's dispersion, relaxed 32 placings of 4 pairs of endings, and has a work of separation of 0.53 J/m² for this one", "SrTiO₃ ends, before relaxing and in one cell of its face, in TiO₂, SrO at 2.0 Å", "Cu₂ZnSnS₄ ends, before relaxing and in one cell of its face, in S₂, Cu₂ZnSn at 1.4 Å, S₄ at 2.8 Å (the cut goes through a plane of S₄, and leaves it partly filled, with S₂)"], "other_endings": ["in the same DFT with SrTiO₃ ending in SrO, TiO₂ at 2.0 Å and Cu₂ZnSnS₄ ending in another arrangement of the same planes, which ranks 0.01 J/m² behind: valence offset −0.99 eV, conduction offset −3.00 eV, dipole +0.93 eV and work of separation 0.37 J/m², with a bare ionisation energy of 4.59 eV for SrTiO₃, a bare ionisation energy of 6.51 eV for Cu₂ZnSnS₄ and S–O nearest across (its joined cell's furthest atom, of Cu, moved 0.77 Å; less sure, for a field in a slab and charge in r²SCAN's own bands)", "in the same DFT with SrTiO₃ ending in SrO, TiO₂ at 2.0 Å, which ranks 0.17 J/m² behind: valence offset −0.31 eV, conduction offset −2.32 eV, dipole +0.76 eV and work of separation 0.30 J/m², with a bare ionisation energy of 4.59 eV for SrTiO₃ and S–Sr nearest across (its joined cell's furthest atom, of Cu, moved 0.99 Å; less sure, for a field in a slab and next to no gap in the joined cell)", "another pair of endings ties with the first, in this ranking or in the potential's alone, so its values could have come first"], "bonding": "shortest distance across 1.67 Å (S–O, the film's atom first); contacts within 1.17 times their covalent radii and 0.7 Å of both atoms' shortest: S–O 1.6 per nm² at 1.67 Å, Cu–O 1.6 per nm² at 2.12 Å, S–Ti 3.3 per nm² at 2.55–2.64 Å", "structure": {"cell_A": [[3.902, 3.902, 0.0], [-7.804, 7.804, 0.0], [0.0, 0.0, 56.0]], "symbols": "Sr O Ti O O Sr O Ti O O Sr O Ti O O Sr O Ti O O Sr O Ti O O Sr O Ti O O Sr O Ti O O Sr O Ti O O Sr O Ti O O Sr O Ti O O Sr O Ti O O Sr O Ti O O Sr O Ti O O Sr O Ti O O Sr O Ti O O Sr O Ti O O Sr O Ti O O Sr O Ti O O Sr O Ti O O Sr O Ti O O S S Cu Cu Zn Sn S S S S Cu Cu Zn Sn S S S S Cu Cu Zn Sn S S S S Cu Cu Zn Sn S S S S Cu Cu Zn Sn S S S S Cu Cu Zn Sn S S S S Cu Cu Zn Sn S S S S Cu Cu Zn Sn S S S S Cu Cu Zn Sn S S", "substrate_atoms": 100, "positions_from_the_learned_potential_A": [[-3.9, 3.9, 6.99], [-1.95, 5.85, 6.79], [-1.95, 5.85, 8.69], [-3.9, 5.85, 8.73], [-1.95, 3.9, 8.73], [-3.9, 3.9, 10.74], [-1.95, 5.85, 10.7], [-1.95, 5.85, 12.63], [-3.9, 5.85, 12.63], [-1.95, 3.9, 12.63], [-3.9, 3.9, 14.58], [-1.95, 5.85, 14.58], [-1.95, 5.85, 16.53], [-3.9, 5.85, 16.53], [-1.95, 3.9, 16.53], [-3.9, 3.9, 18.49], [-1.95, 5.85, 18.49], [-1.94, 5.87, 20.37], [-3.89, 5.81, 20.45], [-1.89, 3.92, 20.49], [-3.86, 3.93, 22.41], [-1.93, 6.03, 22.44], [-1.99, 6.0, 24.27], [-3.79, 6.06, 24.37], [-1.88, 3.98, 24.37], [-3.9, 7.81, 6.99], [-1.95, 9.75, 6.79], [-5.85, 5.85, 8.69], [-3.9, 9.75, 8.73], [-1.95, 7.8, 8.73], [-3.9, 7.8, 10.74], [-1.95, 9.75, 10.7], [-1.95, 9.76, 12.63], [-3.9, 9.76, 12.63], [-1.95, 7.8, 12.63], [-3.9, 7.8, 14.58], [-1.95, 9.76, 14.58], [-1.95, 9.76, 16.53], [-3.9, 9.76, 16.53], [-1.95, 7.8, 16.53], [-3.9, 7.8, 18.49], [-1.95, 9.76, 18.49], [-1.97, 9.74, 20.41], [-3.89, 9.77, 20.45], [-1.98, 7.78, 20.3], [-3.88, 7.78, 22.26], [-1.9, 9.38, 22.4], [-2.06, 9.75, 24.24], [-3.87, 9.57, 24.29], [-1.64, 7.86, 24.73], [-7.8, 7.81, 6.99], [-5.86, 9.75, 6.79], [1.95, 1.95, 8.69], [-0.0, 1.95, 8.73], [-5.85, 7.8, 8.73], [-7.8, 7.8, 10.74], [-5.85, 9.75, 10.7], [-5.85, 9.76, 12.63], [0.0, 1.95, 12.63], [-5.85, 7.8, 12.63], [0.0, 0.0, 14.58], [-5.85, 9.76, 14.58], [-5.85, 9.76, 16.53], [0.0, 1.95, 16.53], [-5.85, 7.8, 16.53], [0.0, 0.0, 18.49], [-5.85, 9.76, 18.49], [1.9, 1.95, 20.42], [-0.0, 1.9, 20.4], [-5.82, 7.78, 20.5], [3.72, 3.88, 22.34], [1.92, 2.14, 22.35], [-5.99, 9.41, 24.2], [0.02, 1.84, 24.28], [-5.91, 7.7, 23.52], [0.0, 3.9, 6.99], [1.95, 5.85, 6.79], [-1.95, 1.95, 8.69], [-0.0, 5.85, 8.73], [1.95, 3.9, 8.73], [0.0, 3.9, 10.74], [1.95, 5.85, 10.7], [1.95, 5.85, 12.63], [0.0, 5.85, 12.63], [1.95, 3.9, 12.63], [0.0, 3.9, 14.58], [1.95, 5.85, 14.58], [1.95, 5.85, 16.53], [0.0, 5.85, 16.53], [1.95, 3.9, 16.53], [0.0, 3.9, 18.49], [1.95, 5.85, 18.49], [1.94, 5.86, 20.41], [0.01, 5.92, 20.46], [1.9, 3.92, 20.38], [0.03, 3.94, 22.47], [-1.9, 1.94, 22.4], [-2.0, 2.17, 24.3], [0.1, 5.88, 24.24], [1.94, 3.73, 24.41], [-5.34, 9.78, 49.12], [0.34, 1.86, 49.21], [-0.56, 7.86, 47.01], [-0.4, 3.14, 47.58], [3.43, 3.9, 47.84], [-4.72, 7.36, 48.23], [-2.33, 3.92, 46.68], [1.45, 3.9, 46.56], [-2.66, 7.84, 46.6], [-6.44, 7.71, 46.42], [1.4, 1.93, 45.32], [-2.5, 9.69, 45.21], [-2.49, 5.92, 45.31], [1.42, 5.86, 45.16], [-4.47, 9.8, 44.02], [-4.44, 5.74, 43.99], [-0.42, 1.98, 43.87], [-0.63, 5.86, 43.84], [-0.55, 7.8, 42.63], [-0.54, 3.89, 42.63], [3.37, 3.88, 42.63], [-4.45, 7.79, 42.64], [-2.5, 3.95, 41.42], [1.39, 3.8, 41.37], [-2.42, 7.81, 41.28], [-6.45, 7.8, 41.24], [1.4, 1.95, 40.02], [-2.49, 9.74, 40.02], [-2.49, 5.84, 40.02], [1.41, 5.84, 40.03], [-4.45, 9.81, 38.81], [-4.46, 5.75, 38.76], [-0.47, 1.96, 38.67], [-0.6, 5.85, 38.63], [-0.55, 7.8, 37.41], [-0.54, 3.89, 37.41], [3.37, 3.88, 37.41], [-4.45, 7.79, 37.42], [-2.5, 3.95, 36.2], [1.39, 3.8, 36.16], [-2.42, 7.81, 36.06], [-6.45, 7.8, 36.02], [1.4, 1.95, 34.8], [-2.49, 9.74, 34.81], [-2.49, 5.84, 34.81], [1.41, 5.84, 34.81], [-4.45, 9.81, 33.59], [-4.46, 5.75, 33.55], [-0.47, 1.96, 33.45], [-0.6, 5.85, 33.41], [-0.55, 7.8, 32.19], [-0.54, 3.89, 32.2], [3.37, 3.88, 32.2], [-4.45, 7.79, 32.2], [-2.49, 3.93, 30.99], [1.36, 3.9, 30.94], [-2.41, 7.72, 30.84], [-6.45, 7.78, 30.83], [1.39, 1.97, 29.7], [-2.38, 9.71, 29.64], [-2.52, 5.73, 29.53], [1.34, 5.9, 29.51], [-4.43, 9.78, 28.62], [-4.46, 5.61, 28.29], [-0.43, 2.06, 28.29], [-0.68, 5.92, 28.02], [-1.25, 7.91, 26.76], [-0.02, 3.93, 27.16], [3.69, 3.81, 27.33], [-3.82, 7.8, 27.14], [1.83, 4.26, 25.99], [-6.08, 7.74, 26.17]], "relaxed_positions_A": [[-3.9, 3.9, 6.99], [-1.95, 5.85, 6.79], [-1.95, 5.85, 8.69], [-3.9, 5.85, 8.73], [-1.95, 3.9, 8.73], [-3.9, 3.9, 10.74], [-1.95, 5.85, 10.7], [-1.95, 5.85, 12.63], [-3.9, 5.85, 12.63], [-1.95, 3.9, 12.63], [-3.9, 3.9, 14.58], [-1.95, 5.85, 14.58], [-1.95, 5.85, 16.53], [-3.9, 5.85, 16.53], [-1.95, 3.9, 16.53], [-3.9, 3.9, 18.49], [-1.95, 5.85, 18.49], [-1.95, 5.87, 20.39], [-3.88, 5.81, 20.45], [-1.88, 3.93, 20.49], [-3.87, 3.95, 22.45], [-1.92, 6.03, 22.43], [-1.99, 5.99, 24.27], [-3.79, 6.07, 24.34], [-1.9, 3.98, 24.33], [-3.9, 7.81, 6.99], [-1.95, 9.75, 6.79], [-5.85, 5.85, 8.69], [-3.9, 9.75, 8.73], [-1.95, 7.8, 8.73], [-3.9, 7.8, 10.74], [-1.95, 9.75, 10.7], [-1.95, 9.76, 12.63], [-3.9, 9.76, 12.63], [-1.95, 7.8, 12.63], [-3.9, 7.8, 14.58], [-1.95, 9.76, 14.58], [-1.95, 9.76, 16.53], [-3.9, 9.76, 16.53], [-1.95, 7.8, 16.53], [-3.9, 7.8, 18.49], [-1.95, 9.76, 18.49], [-1.97, 9.74, 20.44], [-3.9, 9.78, 20.44], [-1.99, 7.79, 20.31], [-3.87, 7.78, 22.28], [-1.91, 9.42, 22.39], [-2.06, 9.76, 24.27], [-3.87, 9.58, 24.31], [-1.63, 7.87, 24.66], [-7.8, 7.81, 6.99], [-5.86, 9.75, 6.79], [1.95, 1.95, 8.69], [-0.0, 1.95, 8.73], [-5.85, 7.8, 8.73], [-7.8, 7.8, 10.74], [-5.85, 9.75, 10.7], [-5.85, 9.76, 12.63], [0.0, 1.95, 12.63], [-5.85, 7.8, 12.63], [0.0, 0.0, 14.58], [-5.85, 9.76, 14.58], [-5.85, 9.76, 16.53], [0.0, 1.95, 16.53], [-5.85, 7.8, 16.53], [0.0, 0.0, 18.49], [-5.85, 9.76, 18.49], [1.9, 1.95, 20.44], [-0.0, 1.9, 20.4], [-5.82, 7.79, 20.49], [3.72, 3.88, 22.35], [1.92, 2.14, 22.35], [-5.99, 9.41, 24.23], [0.01, 1.83, 24.28], [-5.91, 7.72, 23.51], [0.0, 3.9, 6.99], [1.95, 5.85, 6.79], [-1.95, 1.95, 8.69], [-0.0, 5.85, 8.73], [1.95, 3.9, 8.73], [0.0, 3.9, 10.74], [1.95, 5.85, 10.7], [1.95, 5.85, 12.63], [0.0, 5.85, 12.63], [1.95, 3.9, 12.63], [0.0, 3.9, 14.58], [1.95, 5.85, 14.58], [1.95, 5.85, 16.53], [0.0, 5.85, 16.53], [1.95, 3.9, 16.53], [0.0, 3.9, 18.49], [1.95, 5.85, 18.49], [1.93, 5.86, 20.42], [0.01, 5.93, 20.45], [1.9, 3.93, 20.37], [0.02, 3.93, 22.48], [-1.91, 1.93, 22.4], [-2.01, 2.15, 24.3], [0.09, 5.87, 24.26], [1.93, 3.73, 24.39], [-5.32, 9.76, 49.16], [0.36, 1.84, 49.25], [-0.54, 7.85, 47.05], [-0.38, 3.12, 47.62], [3.45, 3.88, 47.87], [-4.7, 7.34, 48.26], [-2.31, 3.91, 46.72], [1.47, 3.89, 46.59], [-2.64, 7.83, 46.64], [-6.42, 7.7, 46.46], [1.42, 1.91, 45.36], [-2.48, 9.67, 45.25], [-2.47, 5.9, 45.35], [1.44, 5.84, 45.2], [-4.45, 9.78, 44.05], [-4.42, 5.72, 44.03], [-0.4, 1.96, 43.91], [-0.61, 5.85, 43.88], [-0.53, 7.78, 42.66], [-0.52, 3.88, 42.67], [3.39, 3.87, 42.67], [-4.43, 7.78, 42.68], [-2.48, 3.94, 41.45], [1.41, 3.78, 41.41], [-2.4, 7.8, 41.32], [-6.43, 7.79, 41.28], [1.42, 1.93, 40.06], [-2.47, 9.73, 40.06], [-2.47, 5.82, 40.06], [1.42, 5.83, 40.07], [-4.43, 9.79, 38.84], [-4.44, 5.74, 38.8], [-0.45, 1.95, 38.71], [-0.58, 5.84, 38.67], [-0.53, 7.78, 37.45], [-0.52, 3.88, 37.45], [3.39, 3.87, 37.45], [-4.43, 7.78, 37.46], [-2.48, 3.94, 36.23], [1.41, 3.78, 36.19], [-2.4, 7.8, 36.1], [-6.43, 7.79, 36.06], [1.42, 1.93, 34.84], [-2.47, 9.73, 34.84], [-2.47, 5.82, 34.84], [1.42, 5.83, 34.85], [-4.43, 9.79, 33.62], [-4.44, 5.74, 33.58], [-0.45, 1.95, 33.49], [-0.58, 5.84, 33.45], [-0.53, 7.78, 32.23], [-0.52, 3.88, 32.23], [3.39, 3.87, 32.23], [-4.43, 7.78, 32.24], [-2.47, 3.92, 31.02], [1.39, 3.87, 30.97], [-2.4, 7.71, 30.87], [-6.43, 7.77, 30.86], [1.37, 1.96, 29.7], [-2.38, 9.7, 29.67], [-2.52, 5.72, 29.56], [1.35, 5.88, 29.56], [-4.43, 9.75, 28.62], [-4.46, 5.6, 28.3], [-0.44, 2.02, 28.3], [-0.65, 5.91, 28.04], [-1.2, 7.89, 26.74], [0.04, 3.91, 27.23], [3.72, 3.78, 27.34], [-3.78, 7.78, 27.16], [1.84, 4.23, 25.98], [-6.06, 7.72, 26.15]], "largest_force_eV_per_A": 0.014}, "notes_on_the_results": {"known_limit": "Our DFT code often warns that a k-mesh, which is shifted off Γ, lacks the crystal's symmetry. For 107 bulk crystals with that warning, the HSE06 gaps were within 0.1 eV of VASP's. Its effect on the slabs is untested. ", "warnings": ["Cu₂ZnSnS₄'s bare levels, and so the dipole, are those of its partly filled plane, and may be far from a real surface's. So may the line-up, where the crystals hardly bond.", "In r²SCAN's narrower gaps the two crystals' bands overlap, so charge that passes between them may make the offsets too small."]}, "run_times": ["structure search with the learned potential PET-MAD and D3 (172 atoms): 408 s on 16 vCPUs (AMD EPYC).", "r²SCAN+rVV10 potentials and edges of a bulk crystal in our DFT code, 2 runs (5 to 8 atoms): 4 to 14 s each on 16 vCPUs (AMD EPYC).", "HSE06 band edges of a bulk crystal in our DFT code, 2 runs (5 to 8 atoms): 5 to 19 s each on 16 vCPUs (AMD EPYC, Intel Xeon).", "r²SCAN+rVV10 relaxation of a slab in our DFT code, 7 runs (72 to 172 atoms): 52 to 2,135 s each on 16 vCPUs (AMD EPYC, Intel Xeon).", "r²SCAN+rVV10 single point of a slab in our DFT code, 7 runs (72 to 172 atoms): 33 to 541 s each on 16 vCPUs (AMD EPYC)."]}